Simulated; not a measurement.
{"formula": "Y3Mg2Au4", "space_group": "Amm2", "property": "plasma frequency and Fermi velocity", "method": {"name": "r²SCAN", "program": "The DFT code and BoltzTraP2 26.3.1", "known_error": "In our tests on 28 metals, its plasma frequencies missed the measured ones by 13% in the median and were mostly too high, most of all in the magnets Fe and FeSn, at 1.7 and 2.6 times the measured."}, "notes": ["BoltzTraP2 interpolated the bands from 1218 irreducible k-points. The sums over the Fermi surface are at 300 K, without spin–orbit coupling. The plasma frequency is Drude's, unscreened. All electrons are taken to have one mean free path λ, which isn't calculated. Correlations that make electrons heavier are left out."], "structure": {"cell": {"a": 3.927, "b": 13.1, "c": 7.723}, "sites": [["Y", "2a", 0, 0, 0], ["Y", "4d", 0, 0.1872, 0.3586], ["Mg", "4e", 0.5, 0.1252, 0.6992], ["Au", "2a", 0, 0, 0.5926], ["Au", "2b", 0.5, 0, 0.3046], ["Au", "4e", 0.5, 0.1763, 0.0542]], "relaxed_in": "r²SCAN", "starting_structure": "a guess, made by putting other elements into another crystal's structure, and relaxing or resizing it with learned potentials"}, "values": {"plasma_frequency_eV": 4.1, "rms_fermi_velocity_1e5_m_per_s": 4.75, "resistivity_times_mean_free_path_1e-16_ohm_m2": 15.4, "lowest_plasma_frequency_eV": 3.54, "highest_plasma_frequency_eV": 4.7, "resistivity_times_mean_free_path_along_best_axis_1e-16_ohm_m2": 10.2, "resistivity_times_mean_free_path_along_worst_axis_1e-16_ohm_m2": 22.4}, "ground_state": {"method": "r²SCAN", "program": "dft", "energy_above_hull_meV_per_atom": 6, "magnetic_order": "none"}, "notes_on_the_results": {"notes": ["The plasma frequency is 4.70 eV along a, 3.96 along b and 3.54 along c, with a root mean square of 4.10. On their own k-mesh, these sums have 0.63 states per eV and atom at the Fermi level.", "The resistivity times λ is 10.2 × 10⁻¹⁶ Ω m² along a, 19.1 along b and 22.4 along c, with a harmonic mean of 15.4."]}, "run_times": {"this_property": ["r²SCAN single point with band energies (9 atoms, 210 k-points, bands at 73 k-points): 33 s on 4 vCPUs (AMD EPYC).", "r²SCAN single point with band energies, 6 runs (9 atoms, 210 k-points): from 17 s (bands at 189 k-points) to 59 s (bands at 1,218 k-points) on 16 vCPUs (AMD EPYC), summing to 3.2 min.", "BoltzTraP2, band interpolation and Boltzmann transport, 4 runs (9 atoms, 6 bands): from 5 s (73 irreducible k-points) to 10 s (1,218 irreducible k-points) on 4 vCPUs (Intel Xeon), summing to 26 s.", "Together these used 56 vCPU-minutes."]}}